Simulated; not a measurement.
{"material": "amorphous Si₈₆Y₁₄ oxynitride with 9% N", "family": "silicate, aluminate and oxynitride glasses", "design": {"Al": 0, "Mg": 0, "Sr": 0, "La": 0, "Y": 14, "Sc": 0, "Ta": 0, "Ti": 0, "nitrogen": 9}, "nominal_atomic_percent": {"Si": 30.21, "Y": 4.92, "O": 59.03, "N": 5.84}, "method": "One small cell of this glass, which a learned potential quenched from the melt. r²SCAN in the DFT code relaxed the atoms without spin, in a cell whose volume the potential had set, and HSE06 was run on the result. A gap lies between a cell's highest filled and lowest empty levels at Γ, so tail and defect states count. The formation energy is from the elements' crystals and O₂ and N₂ molecules, with no correction. The quench is many orders of magnitude faster than any real melt's, and the glass has no hydrogen or pores, so a deposited film may be denser or lighter. This composition may crystallise, unmix or lose nitrogen when it is really melted.", "check_against_measurements": "None of these values has been checked against measurements.", "atoms_in_the_cell": {"N": 5, "O": 47, "Si": 25, "Y": 3}, "shows_crystalline_order": false, "formation_energy_ev_per_atom": -2.766, "r2scan_gap_ev": 3.818, "hse06_gap_ev": 4.772, "relaxation": {"converged": true, "steps": 8, "energy_change_ev": -0.101, "largest_force_left_ev_per_angstrom": 0.031}, "structure_from_the_learned_potential": {"cubic_cell_side_angstrom": 10.428, "positions_angstrom": {"N": [[9.531, 4.784, 9.306], [6.646, 7.662, 5.543], [10.187, 4.998, 6.865], [10.047, 0.857, 10.236], [1.484, 9.466, 0.221]], "O": [[1.03, 1.22, 2.044], [0.047, 10.344, 7.605], [3.264, 8.616, 8.474], [5.777, 3.164, 2.86], [10.153, 7.281, 9.835], [4.231, 6.655, 4.669], [5.77, 0.308, 2.082], [7.785, 6.576, 7.859], [6.678, 2.846, 5.456], [2.468, 5.33, 6.101], [1.7, 3.129, 0.314], [4.31, 8.955, 6.125], [1.02, 3.773, 2.809], [2.047, 0.985, 8.682], [0.907, 7.426, 6.581], [10.362, 5.751, 1.572], [3.279, 2.6, 2.203], [10.156, 9.481, 2.284], [7.615, 1.995, 9.453], [7.809, 9.87, 3.133], [6.897, 6.409, 3.075], [8.566, 8.795, 7.062], [3.947, 0.078, 10.39], [10.403, 2.491, 8.063], [3.221, 9.844, 2.306], [6.506, 8.231, 1.319], [3.764, 3.889, 4.432], [9.794, 9.958, 4.947], [4.414, 1.222, 4.036], [7.946, 6.119, 0.63], [8.376, 2.029, 1.68], [0.733, 5.906, 4.255], [5.246, 5.955, 1.252], [5.12, 8.998, 3.777], [1.9, 4.189, 8.454], [2.54, 5.911, 2.218], [3.365, 5.185, 10.27], [7.533, 4.141, 7.416], [7.809, 5.318, 5.132], [8.954, 7.663, 4.016], [3.921, 2.649, 9.347], [7.761, 10.256, 0.428], [6.03, 8.613, 8.019], [3.578, 7.802, 0.674], [5.258, 4.931, 6.27], [8.174, 0.878, 6.483], [4.63, 0.465, 7.965]], "Si": [[6.686, 6.626, 1.504], [2.787, 3.798, 9.739], [9.25, 10.136, 6.488], [3.893, 5.209, 5.367], [7.222, 7.916, 7.147], [0.412, 1.098, 8.745], [9.27, 9.21, 3.595], [1.704, 2.657, 1.876], [8.723, 5.259, 7.831], [5.041, 8.016, 5.037], [7.637, 6.792, 4.429], [8.432, 1.338, 0.228], [3.04, 9.342, 0.742], [0.305, 4.08, 8.238], [0.454, 10.416, 1.103], [3.661, 6.238, 1.052], [6.767, 4.367, 5.949], [4.334, 2.789, 3.392], [9.533, 6.007, 0.15], [6.977, 9.698, 1.679], [3.592, 1.042, 9.153], [4.526, 10.314, 3.089], [4.518, 9.196, 7.705], [1.044, 5.408, 2.726], [0.936, 5.968, 5.924]], "Y": [[1.093, 8.325, 8.57], [6.715, 1.879, 7.607], [7.255, 1.87, 3.46]]}}, "structure_relaxed_by_dft": {"cubic_cell_side_angstrom": 10.428, "positions_angstrom": {"N": [[9.503, 4.762, 9.313], [6.633, 7.668, 5.557], [10.194, 5.007, 6.879], [10.057, 0.819, 10.239], [1.486, 9.386, 0.26]], "O": [[1.056, 1.194, 2.026], [0.026, 10.355, 7.593], [3.278, 8.626, 8.513], [5.805, 3.17, 2.778], [10.117, 7.261, 9.809], [4.208, 6.692, 4.651], [5.785, 0.325, 2.084], [7.787, 6.586, 7.858], [6.681, 2.887, 5.425], [2.473, 5.306, 6.069], [1.67, 3.144, 0.31], [4.294, 8.938, 6.161], [1.023, 3.741, 2.815], [2.028, 0.959, 8.708], [0.926, 7.401, 6.565], [10.376, 5.726, 1.549], [3.298, 2.61, 2.147], [10.135, 9.482, 2.287], [7.646, 1.952, 9.428], [7.798, 9.871, 3.146], [6.901, 6.4, 3.109], [8.589, 8.779, 7.045], [3.936, 0.076, 10.409], [10.407, 2.49, 8.068], [3.238, 9.861, 2.309], [6.486, 8.221, 1.353], [3.807, 3.952, 4.341], [9.764, 10.003, 4.944], [4.443, 1.271, 4.013], [7.935, 6.131, 0.652], [8.402, 2.007, 1.667], [0.724, 5.894, 4.231], [5.243, 5.912, 1.314], [5.124, 9.042, 3.808], [1.881, 4.225, 8.474], [2.542, 5.874, 2.207], [3.382, 5.187, 10.263], [7.514, 4.152, 7.415], [7.838, 5.351, 5.165], [8.959, 7.683, 4.043], [3.89, 2.635, 9.351], [7.754, 10.228, 0.432], [6.049, 8.645, 8.03], [3.623, 7.792, 0.706], [5.263, 4.968, 6.232], [8.113, 0.849, 6.498], [4.629, 0.472, 7.98]], "Si": [[6.674, 6.619, 1.532], [2.775, 3.801, 9.746], [9.229, 10.147, 6.489], [3.898, 5.232, 5.325], [7.225, 7.932, 7.156], [0.4, 1.094, 8.744], [9.261, 9.228, 3.605], [1.71, 2.64, 1.86], [8.718, 5.266, 7.837], [5.028, 8.035, 5.051], [7.642, 6.811, 4.448], [8.442, 1.297, 0.221], [3.046, 9.321, 0.757], [0.292, 4.078, 8.25], [0.473, 10.381, 1.102], [3.669, 6.221, 1.064], [6.769, 4.395, 5.943], [4.364, 2.822, 3.332], [9.52, 5.994, 0.152], [6.971, 9.69, 1.693], [3.573, 1.025, 9.166], [4.534, 10.352, 3.087], [4.519, 9.195, 7.738], [1.042, 5.374, 2.711], [0.94, 5.952, 5.899]], "Y": [[1.072, 8.311, 8.563], [6.713, 1.915, 7.616], [7.278, 1.893, 3.433]]}}, "run_times": ["a learned potential's quench at 7 K/ps in LAMMPS, 4 melts to a run, 4 runs (399 to 401 atoms): 3,589 to 6,549 s each on 4 vCPUs (AMD EPYC).", "a learned potential's quench of 6 small cells in LAMMPS (80 atoms): 354 s on 4 vCPUs (AMD EPYC).", "r²SCAN relaxation, 6 runs (77 to 82 atoms): 34 to 54 s each on 16 vCPUs (Intel Xeon).", "r²SCAN single point, 6 runs (77 to 82 atoms): 6 to 10 s each on 16 vCPUs (Intel Xeon).", "HSE06 single point, 6 runs (77 to 82 atoms): 14 to 32 s each on 16 vCPUs (Intel Xeon)."]}